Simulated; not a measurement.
{"formula": "Ru2PdAl3", "space_group": "Cmmm", "property": "orbital make-up of the electronic states", "method": {"name": "r²SCAN, with Löwdin's projections of the states", "program": "our DFT code", "known_error": "In our tests on 61 crystals, our DFT code and VASP agreed within 0.05 eV on a centre and 1 point on a share nine times in ten, but another choice of orbitals often changes a share by 10 to 60% of itself, and typically moves a centre by 0.1 eV, or by 0.3 for an early metal's d and 0.7 for a metal's p."}, "notes": ["Our DFT code projects the states on free atoms' orbitals, made orthogonal by Löwdin's method, and our own script averages over energy, so counts and shares are approximate.", "A shell's centre is the mean energy of the middle 80% of its filled states, over all its element's atoms, and its marks are the means around their 10% and 90% points. Its count includes its share of the bonds, so a formally empty shell has one too.", "Energies are from the Fermi level, and states are counted down to −12 eV, or −17 for Al 3p. A shell may have gaps between its marks, so its centre is a mean and needn't be a level. Weight in a distant band can pull a mark far out, and the centre too.", "Densities of states are of both spins, and are converged to about 5%, except beside narrow peaks and in dips. Those at the Fermi level are averaged over about 0.1 eV, so beside a steep edge they take in its tail.", "The rest of the states lies in shells that aren't named, such as most elements' outer s, or in no orbital, as between the atoms. Most metals' empty p shells aren't projected on, so their neighbours' counts and shares take in part of that weight."], "caution": "The crystal's structure or ground state is in some doubt; see the notes after the results.", "values": {"filled_shells": {"Ru 4d": {"electrons_per_atom": 7.7, "centre_eV": -2.22, "lower_mark_eV": -5.0, "upper_mark_eV": -0.6}, "Pd 4d": {"electrons_per_atom": 9.3, "centre_eV": -3.92, "lower_mark_eV": -5.9, "upper_mark_eV": -1.9}, "Al 3p": {"electrons_per_atom": 2.0, "centre_eV": -3.96, "lower_mark_eV": -7.4, "upper_mark_eV": -1.1}}, "states_at_the_fermi_level_per_eV_per_atom": 0.19, "mean_states_per_eV_per_atom_in_ranges_from_the_fermi_level": {"−1.5 to 0 eV": 0.84, "−0.3 to 0 eV": 0.24, "0 to 0.3 eV": 0.17, "0 to 1.5 eV": 0.21}, "shares_at_the_fermi_level_percent": {"Ru 4d": 56, "Al 3p": 27, "Pd 4d": 6, "the rest": 11}, "states_at_the_fermi_level_per_eV_per_atom_of_its_element": {"Ru 4d": 0.33, "Pd 4d": 0.068, "Al 3p": 0.1}}, "structure": {"cell": {"a": 4.188, "b": 12.631, "c": 3.048}, "sites": [["Ru", "4i", 0, 0.3383, 0], ["Pd", "2a", 0, 0, 0], ["Al", "2c", 0.5, 0, 0.5], ["Al", "4j", 0, 0.1742, 0.5]], "relaxed_in": "r²SCAN", "starting_structure": "a guess, made by putting other elements into another crystal's structure, and relaxing or resizing it with learned potentials"}, "ground_state": {"method": "r²SCAN", "program": "our DFT code", "energy_above_hull_meV_per_atom": 0, "magnetic_order": "none"}, "notes_on_the_results": {"notes": ["Within 1.5 eV of the Fermi level the density of states, per eV and atom and averaged over about 0.1 eV, is highest (1.38) at −1.40 eV. It stays above half of that from −2.88 to −0.38 eV, which reaches beyond those 1.5 eV. Within 1.5 eV of the Fermi level it is lowest (0.13) at +0.60 eV.", "The remaining notes are on the crystal's structure and ground state.", "Learned potentials relaxed some other structures of this formula and put them higher, and DFT didn't calculate them, so one may still be lower."]}, "run_times": {"this_property": ["Our DFT code, r²SCAN single point with density of states (6 atoms, 972 k-points, 6,069-point k-mesh for the density of states): 15 s on 16 vCPUs (AMD EPYC)."]}}